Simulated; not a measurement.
{"series": "Tensile strength of grain boundaries in Mo (bcc): symmetric tilt about [1-10]", "what_changes": "the tilt angle, which is 0° on (001)", "about": "These values are gathered from the members' own records, and the series may have further members that aren't given here. A pair of members is compared in the methods that have both. The methods disagree on it if two put it in opposite orders, each by more than any stated margin, and it's otherwise too close to tell if one is within that margin. Signs are counted likewise. A percentage is null where the mean size is within the margin. Agreement between methods doesn't show that they're right.", "quantities": [{"quantity": "the ideal tensile strength, in GPa", "methods_and_checks": ["Plane-wave PAW DFT in VASP 6.6.1 (our patched build, which its runs name), at 0 K, without vibrations or spin–orbit coupling. A periodic bicrystal is stretched along its boundaries' normal, with its width held at the bulk's and no shear strain, and its atoms are relaxed at each step. The strength is the highest normal stress on that path. r²SCAN, PBEsol and RPBE each have a path of their own, on their own lattice and with their own random shaking. The cell is too small for a crack or a dislocation to start locally, so this is an ideal strength, far above a real one. In our tests, other shaking and a finer k-mesh changed 15 strengths of six boundaries by a median 2%, but one by over 10% (Cu with Bi), and moved Cu's stresses before the peak by up to 9% of its strength, and Al's by about 5%. Merely rerunning an Ir boundary that rearranges changed its strength by up to 12%. Doubling the cell's narrow side lowered the strength of Mo's Σ5 (310) by 11%, and made the Σ3 (111) of Mo and W give way sooner too, but didn't change that of NiAl's Σ5 (310). A second code, our DFT code, with the unstretched cell's height and shear relaxed, gave seven r²SCAN strengths from 5% lower to 0.5% higher. Ideal strengths of grain boundaries have no lab check, as real ones fail from flaws at far lower stresses."], "members": [{"member": "39°, Σ9 (114)[1-10] symmetric tilt boundary", "r²SCAN": 27.4, "PBEsol": 29.6, "RPBE": 24.8}, {"member": "71°, Σ3 (112)[1-10] symmetric tilt boundary", "r²SCAN": 40.6, "PBEsol": 42.7, "RPBE": 36.7}, {"member": "109°, Σ3 (111)[1-10] symmetric tilt boundary", "r²SCAN": 38.1, "PBEsol": 39.5, "RPBE": 33.9}, {"member": "130°, Σ11 (332)[1-10] symmetric tilt boundary", "r²SCAN": 27.2, "PBEsol": 29.7, "RPBE": 24.8}], "agreement": {"margin": 2.1, "all methods": {"on_each_member's_sign": {"agree": 4, "disagree": 0}, "on_each_pair's_order": {"agree": 5, "disagree": 0, "too_close_to_tell": 1}}, "PBEsol against r²SCAN": {"on_each_member's_sign": {"agree": 4, "disagree": 0}, "on_each_pair's_order": {"agree": 5, "disagree": 0, "too_close_to_tell": 1}, "mean_difference": 2.05, "mean_absolute_difference_as_percent_of_the_mean_size": 6.2, "mean_absolute_difference_in_changes_between_members_as_percent_of_their_mean_size": 6.7}, "RPBE against r²SCAN": {"on_each_member's_sign": {"agree": 4, "disagree": 0}, "on_each_pair's_order": {"agree": 5, "disagree": 0, "too_close_to_tell": 1}, "mean_difference": -3.27, "mean_absolute_difference_as_percent_of_the_mean_size": 9.8, "mean_absolute_difference_in_changes_between_members_as_percent_of_their_mean_size": 13.2}}}, {"quantity": "its change from that of the perfect crystal, or of the weaker grain where they differ, in per cent", "methods_and_checks": ["Plane-wave PAW DFT in VASP 6.6.1 (our patched build, which its runs name), at 0 K, without vibrations or spin–orbit coupling. A periodic bicrystal is stretched along its boundaries' normal, with its width held at the bulk's and no shear strain, and its atoms are relaxed at each step. The strength is the highest normal stress on that path. r²SCAN, PBEsol and RPBE each have a path of their own, on their own lattice and with their own random shaking. The cell is too small for a crack or a dislocation to start locally, so this is an ideal strength, far above a real one. In our tests, other shaking and a finer k-mesh changed 15 strengths of six boundaries by a median 2%, but one by over 10% (Cu with Bi), and moved Cu's stresses before the peak by up to 9% of its strength, and Al's by about 5%. Merely rerunning an Ir boundary that rearranges changed its strength by up to 12%. Doubling the cell's narrow side lowered the strength of Mo's Σ5 (310) by 11%, and made the Σ3 (111) of Mo and W give way sooner too, but didn't change that of NiAl's Σ5 (310). A second code, our DFT code, with the unstretched cell's height and shear relaxed, gave seven r²SCAN strengths from 5% lower to 0.5% higher. Ideal strengths of grain boundaries have no lab check, as real ones fail from flaws at far lower stresses."], "members": [{"member": "39°, Σ9 (114)[1-10] symmetric tilt boundary", "r²SCAN": -34.8, "PBEsol": -30.0, "RPBE": -33.5}, {"member": "71°, Σ3 (112)[1-10] symmetric tilt boundary", "r²SCAN": -8.4, "PBEsol": -6.0, "RPBE": -7.5}, {"member": "109°, Σ3 (111)[1-10] symmetric tilt boundary", "r²SCAN": -15.8, "PBEsol": -13.9, "RPBE": -15.8}, {"member": "130°, Σ11 (332)[1-10] symmetric tilt boundary", "r²SCAN": -40.6, "PBEsol": -36.2, "RPBE": -39.3}], "agreement": {"margin": 10.0, "all methods": {"on_each_member's_sign": {"agree": 3, "disagree": 0, "too_close_to_tell": 1}, "on_each_pair's_order": {"agree": 4, "disagree": 0, "too_close_to_tell": 2}}, "PBEsol against r²SCAN": {"on_each_member's_sign": {"agree": 3, "disagree": 0, "too_close_to_tell": 1}, "on_each_pair's_order": {"agree": 4, "disagree": 0, "too_close_to_tell": 2}, "mean_difference": 3.37, "mean_absolute_difference_as_percent_of_the_mean_size": 13.6, "mean_absolute_difference_in_changes_between_members_as_percent_of_their_mean_size": 9.3}, "RPBE against r²SCAN": {"on_each_member's_sign": {"agree": 3, "disagree": 0, "too_close_to_tell": 1}, "on_each_pair's_order": {"agree": 4, "disagree": 0, "too_close_to_tell": 2}, "mean_difference": 0.875, "mean_absolute_difference_as_percent_of_the_mean_size": 3.5, "mean_absolute_difference_in_changes_between_members_as_percent_of_their_mean_size": 3.7}}}]}